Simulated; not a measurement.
{"material": "amorphous Si₆₄Al₂₈Sr₈ oxide", "family": "silicate, aluminate and oxynitride glasses", "design": {"Al": 28, "Mg": 0, "Sr": 8, "La": 0, "Y": 0, "Sc": 0, "Ta": 0, "Ti": 0, "nitrogen": 0}, "nominal_atomic_percent": {"Si": 23.02, "Al": 10.07, "Sr": 2.88, "O": 64.03}, "method": "One small cell of this glass, which a learned potential quenched from the melt. r²SCAN in the DFT code relaxed the atoms without spin, in a cell whose volume the potential had set, and HSE06 was run on the result. A gap lies between a cell's highest filled and lowest empty levels at Γ, so tail and defect states count. The formation energy is from the elements' crystals and O₂ and N₂ molecules, with no correction. The quench is many orders of magnitude faster than any real melt's, and the glass has no hydrogen or pores, so a deposited film may be denser or lighter. This composition may crystallise or unmix when it is really melted.", "check_against_measurements": "None of these values has been checked against measurements.", "atoms_in_the_cell": {"Al": 8, "O": 51, "Si": 18, "Sr": 3}, "shows_crystalline_order": false, "formation_energy_ev_per_atom": -2.999, "r2scan_gap_ev": 4.582, "hse06_gap_ev": 5.673, "relaxation": {"converged": true, "steps": 6, "energy_change_ev": -0.083, "largest_force_left_ev_per_angstrom": 0.045}, "structure_from_the_learned_potential": {"cubic_cell_side_angstrom": 10.514, "positions_angstrom": {"Al": [[8.104, 1.673, 9.5], [3.052, 9.643, 5.079], [1.911, 6.619, 0.83], [9.076, 2.366, 1.673], [1.585, 8.857, 9.044], [6.948, 0.117, 7.126], [8.972, 5.579, 7.811], [0.026, 3.665, 8.53]], "O": [[10.195, 4.53, 6.943], [9.073, 6.632, 1.122], [1.322, 3.728, 4.872], [5.388, 4.907, 9.45], [2.914, 0.137, 6.535], [6.646, 2.571, 9.37], [5.991, 0.69, 2.475], [8.562, 6.996, 6.981], [8.797, 8.762, 10.335], [5.311, 10.481, 7.606], [4.864, 5.858, 4.2], [0.626, 10.257, 9.692], [7.984, 1.191, 0.817], [1.254, 7.693, 10.23], [7.232, 5.285, 3.125], [3.516, 6.24, 0.233], [0.854, 5.244, 1.099], [9.946, 5.255, 9.345], [9.148, 3.918, 0.904], [9.595, 2.369, 9.065], [3.398, 7.864, 5.48], [3.601, 1.694, 8.519], [7.357, 3.952, 5.3], [3.625, 1.979, 3.321], [3.454, 5.795, 6.536], [8.54, 2.853, 3.235], [1.625, 9.439, 4.107], [3.234, 9.598, 9.039], [9.547, 5.04, 4.392], [7.822, 0.065, 8.733], [5.083, 4.774, 1.728], [6.832, 8.124, 8.598], [5.888, 7.039, 6.37], [1.905, 10.069, 1.535], [2.044, 1.72, 0.153], [7.396, 9.228, 6.268], [2.255, 7.581, 2.286], [5.559, 3.435, 7.104], [1.047, 6.286, 5.552], [7.574, 4.706, 8.111], [10.343, 8.644, 2.24], [1.679, 7.916, 7.527], [7.959, 9.271, 2.139], [3.508, 3.599, 0.046], [4.446, 10.129, 4.192], [7.506, 1.648, 6.597], [6.371, 9.765, 0.204], [5.732, 7.32, 2.096], [0.015, 1.379, 1.515], [5.554, 1.99, 4.898], [1.742, 3.419, 8.532]], "Si": [[6.297, 3.893, 8.554], [8.178, 4.259, 3.932], [1.005, 0.518, 0.524], [9.832, 5.306, 0.518], [2.732, 2.617, 9.529], [6.55, 2.743, 5.95], [5.761, 5.892, 2.761], [9.049, 8.263, 1.363], [0.292, 4.83, 5.39], [1.381, 8.917, 2.617], [2.222, 6.958, 6.403], [7.458, 9.222, 9.584], [4.577, 6.605, 5.583], [7.076, 10.497, 1.531], [7.195, 7.821, 6.986], [3.773, 0.142, 7.942], [4.886, 1.074, 3.666], [4.44, 4.93, 0.239]], "Sr": [[3.236, 2.88, 6.079], [4.209, 8.655, 0.916], [1.874, 3.164, 2.398]]}}, "structure_relaxed_by_dft": {"cubic_cell_side_angstrom": 10.514, "positions_angstrom": {"Al": [[8.09, 1.674, 9.477], [3.046, 9.649, 5.048], [1.921, 6.611, 0.83], [9.07, 2.362, 1.675], [1.584, 8.874, 9.026], [6.961, 0.14, 7.112], [8.953, 5.61, 7.85], [0.005, 3.682, 8.572]], "O": [[10.178, 4.551, 6.974], [9.049, 6.633, 1.171], [1.318, 3.716, 4.92], [5.378, 4.898, 9.433], [2.935, 0.155, 6.493], [6.62, 2.556, 9.376], [5.993, 0.711, 2.477], [8.535, 7.023, 7.023], [8.76, 8.723, 10.338], [5.317, 0.046, 7.592], [4.89, 5.874, 4.168], [0.611, 10.241, 9.698], [7.979, 1.198, 0.81], [1.335, 7.682, 10.196], [7.273, 5.279, 3.1], [3.532, 6.191, 0.284], [0.851, 5.254, 1.123], [9.917, 5.279, 9.384], [9.149, 3.931, 0.948], [9.59, 2.374, 9.1], [3.389, 7.874, 5.45], [3.553, 1.727, 8.477], [7.332, 3.946, 5.278], [3.642, 1.999, 3.397], [3.445, 5.809, 6.494], [8.538, 2.816, 3.253], [1.618, 9.456, 4.084], [3.225, 9.626, 9.002], [9.552, 4.999, 4.402], [7.834, 0.051, 8.726], [5.147, 4.73, 1.718], [6.773, 8.153, 8.595], [5.876, 7.042, 6.361], [1.916, 10.075, 1.523], [2.033, 1.714, 0.154], [7.361, 9.237, 6.244], [2.278, 7.6, 2.268], [5.564, 3.419, 7.098], [1.028, 6.287, 5.543], [7.587, 4.674, 8.124], [10.361, 8.65, 2.177], [1.672, 7.94, 7.488], [7.956, 9.29, 2.157], [3.532, 3.562, 0.063], [4.451, 10.107, 4.164], [7.563, 1.681, 6.648], [6.364, 9.78, 0.209], [5.764, 7.293, 2.051], [0.008, 1.373, 1.516], [5.605, 1.908, 4.943], [1.72, 3.473, 8.603]], "Si": [[6.292, 3.883, 8.551], [8.183, 4.237, 3.933], [0.999, 0.511, 0.521], [9.823, 5.319, 0.564], [2.717, 2.62, 9.54], [6.578, 2.725, 5.965], [5.803, 5.88, 2.728], [9.027, 8.267, 1.376], [0.286, 4.825, 5.415], [1.391, 8.921, 2.592], [2.218, 6.975, 6.373], [7.437, 9.228, 9.582], [4.571, 6.615, 5.553], [7.074, 10.507, 1.532], [7.162, 7.844, 6.987], [3.773, 0.17, 7.911], [4.9, 1.063, 3.692], [4.461, 4.886, 0.251]], "Sr": [[3.248, 2.856, 6.048], [4.223, 8.594, 0.85], [1.859, 3.121, 2.436]]}}, "run_times": ["a learned potential's quench at 7 K/ps in LAMMPS, 4 melts to a run, 4 runs (398 to 400 atoms): 2,669 to 2,791 s each on 4 vCPUs (AMD EPYC, Intel Xeon).", "a learned potential's quench of 6 small cells in LAMMPS (78 atoms): 177 s on 4 vCPUs (AMD EPYC).", "r²SCAN relaxation, 6 runs (78 to 81 atoms): 20 to 40 s each on 16 vCPUs (AMD EPYC).", "r²SCAN single point, 6 runs (78 to 81 atoms): 6 to 11 s each on 16 vCPUs (AMD EPYC, Intel Xeon).", "HSE06 single point, 6 runs (78 to 81 atoms): 12 to 30 s each on 16 vCPUs (AMD EPYC, Intel Xeon)."]}